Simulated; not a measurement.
{"series": "Ta clusters on Ru(0001)", "what_changes": "the number of atoms", "about": "These values are gathered from the members' own records, and the series may have further members that aren't given here. A pair of members is compared in the methods that have both. The methods disagree on it if two put it in opposite orders, each by more than any stated margin, and it's otherwise too close to tell if one is within that margin. Signs are counted likewise. A percentage is null where the mean size is within the margin. Agreement between methods doesn't show that they're right.", "quantities": [{"quantity": "binding of the last atom, against a lone adatom, in eV", "methods_and_checks": ["Slab DFT in our DFT code, on the lowest flat and heaped clusters that a search with learned potentials and DFT found. Each semilocal method relaxed those, and any hybrid's or VASP's values are single points. A positive binding is a gain. One that breaks or much stretches a bond of the slab counts as reacted, and is used only where no other was found, or where most clusters react. A cluster is heaped if an atom sits on top of others, or stands over 1.2 Å above one and clearly further from the slab, so an upright one counts. Any other is called flat, and can be tilted, puckered or even three-dimensional. Either may be a saddle. This method missed our own marks against measurements. In r²SCAN+rVV10, dimers' binding on metals had a median error of 47% (0.09 eV; always guessing the measured median gives 34%), too strong in 6 of 14, with the right sign in 10 of 11 changes over 0.1 eV. Lone atoms' binding, nearly all on metals, had a median error of 26% (0.53 eV; always guessing the measured median gives 15%), too strong in 21 of 26, with the right sign in 48 of 62 changes over 0.1 eV. Whether the flat cluster of six is the lower gave the observed wetting in 50 of 59 pairs, and wrongly said 'wets' in 9 and 'does not wet' in 0, while guessing that metals alone are wetted gets 50. No nitride, silica or passivated face was among these. The search can miss a form's lowest cluster, and the slab, its mesh or a sheet's cell can be too small. A search of twice the effort from another seed, on 25 random pairs whose surface mostly stays intact, ended over 0.1 eV lower for 8 of 129 structures and as much higher for 1 (by at most 1.2 eV, or 11% of that one's binding against free atoms). It found 6 forms that the first hadn't, and missed 3. With a denser mesh (and a metal one layer thicker) or a wider sheet, the binding per atom of 12 clusters of four against free atoms moved by at most 0.09 eV (2%). Heaped less flat moved by at most 0.11 eV (10% of its mean size), but for one case whose new search missed the lowest heap, by 2.0 eV."], "members": [{"member": "2 atoms", "r²SCAN+rVV10": -0.2, "RPBE": -0.18, "PBEsol": -0.19}, {"member": "3 atoms", "r²SCAN+rVV10": -0.05, "RPBE": -0.05, "PBEsol": -0.05}, {"member": "4 atoms", "r²SCAN+rVV10": -0.21, "RPBE": -0.24, "PBEsol": -0.19}, {"member": "5 atoms", "note": "Its own record lists doubts.", "r²SCAN+rVV10": -0.09, "RPBE": -0.09, "PBEsol": -0.02}, {"member": "6 atoms", "note": "Its own record lists doubts.", "r²SCAN+rVV10": -0.15, "RPBE": -0.19, "PBEsol": -0.11}], "agreement": {"margin": 0.05, "all methods": {"on_each_member's_sign": {"agree": 3, "disagree": 0, "too_close_to_tell": 2}, "on_each_pair's_order": {"agree": 6, "disagree": 0, "too_close_to_tell": 4}}, "RPBE against r²SCAN+rVV10": {"on_each_member's_sign": {"agree": 4, "disagree": 0, "too_close_to_tell": 1}, "on_each_pair's_order": {"agree": 6, "disagree": 0, "too_close_to_tell": 4}, "mean_difference": -0.01, "mean_absolute_difference_as_percent_of_the_mean_size": 12.9, "mean_absolute_difference_in_changes_between_members_as_percent_of_their_mean_size": 34.9}, "PBEsol against r²SCAN+rVV10": {"on_each_member's_sign": {"agree": 3, "disagree": 0, "too_close_to_tell": 2}, "on_each_pair's_order": {"agree": 7, "disagree": 0, "too_close_to_tell": 3}, "mean_difference": 0.028, "mean_absolute_difference_as_percent_of_the_mean_size": 20.0, "mean_absolute_difference_in_changes_between_members_as_percent_of_their_mean_size": 39.5}}}, {"quantity": "energy per atom over the bulk metal, in eV", "methods_and_checks": ["Slab DFT in our DFT code, on the lowest flat and heaped clusters that a search with learned potentials and DFT found. Each semilocal method relaxed those, and any hybrid's or VASP's values are single points. A positive binding is a gain. One that breaks or much stretches a bond of the slab counts as reacted, and is used only where no other was found, or where most clusters react. A cluster is heaped if an atom sits on top of others, or stands over 1.2 Å above one and clearly further from the slab, so an upright one counts. Any other is called flat, and can be tilted, puckered or even three-dimensional. Either may be a saddle. This method missed our own marks against measurements. In r²SCAN+rVV10, dimers' binding on metals had a median error of 47% (0.09 eV; always guessing the measured median gives 34%), too strong in 6 of 14, with the right sign in 10 of 11 changes over 0.1 eV. Lone atoms' binding, nearly all on metals, had a median error of 26% (0.53 eV; always guessing the measured median gives 15%), too strong in 21 of 26, with the right sign in 48 of 62 changes over 0.1 eV. Whether the flat cluster of six is the lower gave the observed wetting in 50 of 59 pairs, and wrongly said 'wets' in 9 and 'does not wet' in 0, while guessing that metals alone are wetted gets 50. No nitride, silica or passivated face was among these. The search can miss a form's lowest cluster, and the slab, its mesh or a sheet's cell can be too small. A search of twice the effort from another seed, on 25 random pairs whose surface mostly stays intact, ended over 0.1 eV lower for 8 of 129 structures and as much higher for 1 (by at most 1.2 eV, or 11% of that one's binding against free atoms). It found 6 forms that the first hadn't, and missed 3. With a denser mesh (and a metal one layer thicker) or a wider sheet, the binding per atom of 12 clusters of four against free atoms moved by at most 0.09 eV (2%). Heaped less flat moved by at most 0.11 eV (10% of its mean size), but for one case whose new search missed the lowest heap, by 2.0 eV."], "members": [{"member": "2 atoms", "r²SCAN+rVV10": 0.36, "RPBE": 0.35, "PBEsol": 0.4}, {"member": "3 atoms", "r²SCAN+rVV10": 0.34, "RPBE": 0.34, "PBEsol": 0.39}, {"member": "4 atoms", "r²SCAN+rVV10": 0.37, "RPBE": 0.38, "PBEsol": 0.41}, {"member": "5 atoms", "note": "Its own record lists doubts.", "r²SCAN+rVV10": 0.37, "RPBE": 0.38, "PBEsol": 0.4}, {"member": "6 atoms", "note": "Its own record lists doubts.", "r²SCAN+rVV10": 0.37, "RPBE": 0.39, "PBEsol": 0.4}], "agreement": {"margin": 0.04, "all methods": {"on_each_member's_sign": {"agree": 5, "disagree": 0}, "on_each_pair's_order": {"agree": 0, "disagree": 0, "too_close_to_tell": 10}}, "RPBE against r²SCAN+rVV10": {"on_each_member's_sign": {"agree": 5, "disagree": 0}, "on_each_pair's_order": {"agree": 0, "disagree": 0, "too_close_to_tell": 10}, "mean_difference": 0.006, "mean_absolute_difference_as_percent_of_the_mean_size": 2.8, "mean_absolute_difference_in_changes_between_members_as_percent_of_their_mean_size": null}, "PBEsol against r²SCAN+rVV10": {"on_each_member's_sign": {"agree": 5, "disagree": 0}, "on_each_pair's_order": {"agree": 0, "disagree": 0, "too_close_to_tell": 10}, "mean_difference": 0.038, "mean_absolute_difference_as_percent_of_the_mean_size": 10.5, "mean_absolute_difference_in_changes_between_members_as_percent_of_their_mean_size": null}}}, {"quantity": "heaped less flat, for the whole cluster (positive if flat is lower), in eV", "methods_and_checks": ["Slab DFT in our DFT code, on the lowest flat and heaped clusters that a search with learned potentials and DFT found. Each semilocal method relaxed those, and any hybrid's or VASP's values are single points. A positive binding is a gain. One that breaks or much stretches a bond of the slab counts as reacted, and is used only where no other was found, or where most clusters react. A cluster is heaped if an atom sits on top of others, or stands over 1.2 Å above one and clearly further from the slab, so an upright one counts. Any other is called flat, and can be tilted, puckered or even three-dimensional. Either may be a saddle. This method missed our own marks against measurements. In r²SCAN+rVV10, dimers' binding on metals had a median error of 47% (0.09 eV; always guessing the measured median gives 34%), too strong in 6 of 14, with the right sign in 10 of 11 changes over 0.1 eV. Lone atoms' binding, nearly all on metals, had a median error of 26% (0.53 eV; always guessing the measured median gives 15%), too strong in 21 of 26, with the right sign in 48 of 62 changes over 0.1 eV. Whether the flat cluster of six is the lower gave the observed wetting in 50 of 59 pairs, and wrongly said 'wets' in 9 and 'does not wet' in 0, while guessing that metals alone are wetted gets 50. No nitride, silica or passivated face was among these. The search can miss a form's lowest cluster, and the slab, its mesh or a sheet's cell can be too small. A search of twice the effort from another seed, on 25 random pairs whose surface mostly stays intact, ended over 0.1 eV lower for 8 of 129 structures and as much higher for 1 (by at most 1.2 eV, or 11% of that one's binding against free atoms). It found 6 forms that the first hadn't, and missed 3. With a denser mesh (and a metal one layer thicker) or a wider sheet, the binding per atom of 12 clusters of four against free atoms moved by at most 0.09 eV (2%). Heaped less flat moved by at most 0.11 eV (10% of its mean size), but for one case whose new search missed the lowest heap, by 2.0 eV."], "members": [{"member": "4 atoms", "r²SCAN+rVV10": 2.02, "RPBE": 1.61, "PBEsol": 1.78}, {"member": "5 atoms", "note": "Its own record lists doubts.", "r²SCAN+rVV10": 1.54, "RPBE": 1.2, "PBEsol": 1.38}, {"member": "6 atoms", "note": "Its own record lists doubts.", "r²SCAN+rVV10": 1.57, "RPBE": 1.22, "PBEsol": 1.45}], "agreement": {"margin": 0.05, "all methods": {"on_each_member's_sign": {"agree": 3, "disagree": 0}, "on_each_pair's_order": {"agree": 2, "disagree": 0, "too_close_to_tell": 1}}, "RPBE against r²SCAN+rVV10": {"on_each_member's_sign": {"agree": 3, "disagree": 0}, "on_each_pair's_order": {"agree": 2, "disagree": 0, "too_close_to_tell": 1}, "mean_difference": -0.367, "mean_absolute_difference_as_percent_of_the_mean_size": 21.4, "mean_absolute_difference_in_changes_between_members_as_percent_of_their_mean_size": 14.6}, "PBEsol against r²SCAN+rVV10": {"on_each_member's_sign": {"agree": 3, "disagree": 0}, "on_each_pair's_order": {"agree": 2, "disagree": 0, "too_close_to_tell": 1}, "mean_difference": -0.173, "mean_absolute_difference_as_percent_of_the_mean_size": 10.1, "mean_absolute_difference_in_changes_between_members_as_percent_of_their_mean_size": 25.0}}}]}